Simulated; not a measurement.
{"formula": "BaTiTe3", "space_group": "P6_3/mmc", "property": "plasma frequency and Fermi velocity", "method": {"name": "r²SCAN+rVV10", "program": "The DFT code and BoltzTraP2 26.3.1", "known_error": "In our tests on 28 metals, its plasma frequencies missed the measured ones by 13% in the median and were mostly too high, most of all in the magnets Fe and FeSn, at 1.7 and 2.6 times the measured."}, "notes": ["BoltzTraP2 interpolated the bands from 152 irreducible k-points. The sums over the Fermi surface are at 300 K, without spin–orbit coupling. The plasma frequency is Drude's, unscreened. All electrons are taken to have one mean free path λ, which isn't calculated. Correlations that make electrons heavier are left out."], "values": {"plasma_frequency_eV": 1.94, "rms_fermi_velocity_1e5_m_per_s": 3.33, "resistivity_times_mean_free_path_1e-16_ohm_m2": 48.0, "lowest_plasma_frequency_eV": 1.5, "highest_plasma_frequency_eV": 2.61, "resistivity_times_mean_free_path_along_best_axis_1e-16_ohm_m2": 30.2, "resistivity_times_mean_free_path_along_worst_axis_1e-16_ohm_m2": 68.2}, "structure": {"cell": {"a": 7.621, "c": 6.327}, "sites": [["Ba", "2c", "1/3", "2/3", 0.25], ["Ti", "2a", 0, 0, 0], ["Te", "6h", 0.828, 0.656, 0.25]], "relaxed_in": "r²SCAN+rVV10", "starting_structure": "a guess, made by putting other elements into another crystal's structure, and relaxing or resizing it with learned potentials"}, "ground_state": {"method": "r²SCAN+rVV10", "program": "dft", "energy_above_hull_meV_per_atom": 66, "magnetic_order": "none"}, "notes_on_the_results": {"notes": ["The plasma frequency is 1.50 eV in the ab plane and 2.61 along c, with a root mean square of 1.94. On their own k-mesh, these sums have 0.41 states per eV and atom at the Fermi level.", "The resistivity times λ is 68.2 × 10⁻¹⁶ Ω m² in the ab plane and 30.2 along c, with a harmonic mean of 48.0."]}, "run_times": {"this_property": ["r²SCAN+rVV10 single point with band energies, 5 runs (10 atoms, 175 k-points): from 6 s (bands at 35 k-points) to 23 s (bands at 320 k-points) on 16 vCPUs (AMD EPYC), summing to 73 s.", "BoltzTraP2, band interpolation and Boltzmann transport, 3 runs (10 atoms): from 3 s (7 bands, 35 irreducible k-points) to 4 s (6 bands, 152 irreducible k-points) on 4 vCPUs (AMD EPYC), summing to 11 s.", "Together these used 20 vCPU-minutes."]}}